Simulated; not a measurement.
{"material": "Fm-3m K₂Se(110) on Pnna BiTaO₄(010)", "family": "junctions of semiconductors and insulators", "design": {"substrate": "BiTaO4", "film": "K2Se", "fit": 1}, "method": "One abrupt interface between two stoichiometric slabs in vacuum, at 0 K, with the film strained to the substrate. Indices are on the axes of each space group's standard setting. Each crystal was relaxed beforehand in r²SCAN+rVV10 in VASP. The learned potential PET-MAD ranked its faces and endings, and with D3 chose the arrangement, and but for magnetic metals and some other magnets set the film's thinning and inner displacements and each slab's far face, which DFT holds as they are. r²SCAN+rVV10 in our DFT code (PAW, 480 eV, dipole correction) relaxed up to 6 Å on each side of the interface, and the same atoms of each slab alone, for up to three pairs of endings. The values are those of the pair with the highest work of separation less the cost of its two cuts, which is the potential's less what the bare slabs gain in DFT. Band edges are those of the unstrained bulk crystals in HSE06, plus any spin–orbit shift, lined up by the atoms' potentials in each slab's middle, and followed to the interface along any field there. The spin–orbit shifts of BiTaO₄ are HSE06's own, on that build. They're how far the whole zone's edges move, against the mean potential, when the coupling is turned on. The spin–orbit shifts of K₂Se are from r²SCAN in VASP.", "check_against_measurements": {"summary": "The valence offsets were compared with published measurements on 103 pairs, whatever face was measured, and the conduction offsets on 40, many of them derived from measured gaps. They were 0.91 and 0.93 eV off (root mean square). Half of the valence offsets were within 0.38 eV, but 19 missed by over 1 eV, and the worst by 3.9 eV. Sorted afterwards, those with a face that is said to be made neutral by a partly filled plane, or with a warning of a field, did no better than predicting no change, and those with a gap of over 6 eV were about 1.2 eV off. The work and the dipole are unchecked. About a fifth of the library was added after this comparison: most of its magnets, ordered alloys and semimetals, every crystal of over 24 atoms, and those with Pr, Nd or a noble gas.", "properties": {"valence offset": {"bar": "missed, with a mean error in a change of 0.92 eV, against a bar of 0.35 and 1.76 for predicting no change", "least_change_taken_as_resolved": "0.95 eV"}, "conduction offset": {"bar": "missed, with a mean error in a change of 0.70 eV, against a bar of 0.35 and 1.42 for predicting no change", "least_change_taken_as_resolved": "0.95 eV"}}}, "known_limit": "Our DFT code often warns that a k-mesh, which is shifted off Γ, lacks the crystal's symmetry. For 107 bulk crystals with that warning, the HSE06 gaps were within 0.1 eV of VASP's. Its effect on the slabs is untested.", "warnings": ["Nothing tests how far the two crystals would react in time, or whether this interface could be grown. Other faces, endings or oxygen contents can give very different values."], "caution": "Some of these results are doubtful; see the notes after them.", "substrate": {"formula": "BiTaO4", "space_group": "Pnna", "lattice_lengths_A": [5.634, 11.756, 4.963], "face": "(010)", "cells_in_the_ending": 1, "outer_planes_before_relaxing": "Bi, O₂ at 1.1 Å, O₂ at 2.3 Å, Ta₂ at 2.9 Å (the cut goes through a plane of Bi₂, and leaves it partly filled, with Bi)", "on_the_relaxed_bare_face": "each element's outermost atom lies at a depth of 0.0 Å for Bi, 0.4 Å for O and 2.2 Å for Ta", "hse06_gap_eV": 4.14, "r2scan_rvv10_gap_without_spin_orbit_coupling_eV": 3.47, "spin_orbit_coupling_included": true, "bare_ionisation_energy_eV": 5.97, "bare_electron_affinity_eV": 1.83}, "film": {"formula": "K2Se", "space_group": "Fm-3m", "lattice_lengths_A": [7.636, 7.636, 7.636], "face": "(110)", "cells_in_the_ending": 1, "outer_planes_before_relaxing": "K₂Se, K₂Se at 2.7 Å", "on_the_relaxed_bare_face": "each element's outermost atom lies at a depth of 0.0 Å for K and 0.1 Å for Se", "note": "The lattice lengths are the unstrained crystal's, and the bare levels the strained film's.", "hse06_gap_eV": 2.96, "r2scan_rvv10_gap_without_spin_orbit_coupling_eV": 2.48, "spin_orbit_coupling_included": true, "bare_ionisation_energy_eV": 4.63, "bare_electron_affinity_eV": 1.67}, "fit": "2 cells of K₂Se(110) on 3 of BiTaO₄(010), with [1-10] along [100], in 83.9 Å² and 186 atoms; the film is strained by +4.3% and −2.5% in the plane and −0.8% along its normal", "values": {"valence_offset_eV": 1.95, "conduction_offset_eV": 0.77, "work_of_separation_J_per_m2": 0.83, "shortest_distance_across_A": 2.55, "interface_dipole_eV": 0.61, "alignment": "staggered (type II), with the lower conduction edge in BiTaO₄ and the higher valence edge in K₂Se"}, "standard_errors": {}, "definitions": {"valence_offset_eV": "The film's valence edge less the substrate's.", "conduction_offset_eV": "The film's conduction edge less the substrate's.", "work_of_separation_J_per_m2": "The energy to part the interface into two relaxed slabs, with the film still strained.", "shortest_distance_across_A": "The shortest distance between an atom of the substrate and one of the film.", "interface_dipole_eV": "How far joining raises the film's levels against the substrate's, from where a common vacuum level puts them."}, "search": ["the learned potential PET-MAD, with D3's dispersion, relaxed 32 placings, and has a work of separation of 0.94 J/m² for this one", "BiTaO₄ ends, before relaxing and in one cell of its face, in Bi, O₂ at 1.1 Å, O₂ at 2.3 Å, Ta₂ at 2.9 Å (the cut goes through a plane of Bi₂, and leaves it partly filled, with Bi)", "K₂Se ends, before relaxing and in one cell of its face, in K₂Se, K₂Se at 2.7 Å"], "other_endings": [], "bonding": "shortest distance across 2.55 Å (K–O, the film's atom first); contacts within 1.17 times their covalent radii and 0.7 Å of both atoms' shortest: K–O 15.5 per nm² at 2.55–3.09 Å, Se–Bi 2.4 per nm² at 2.60–2.70 Å", "structure": {"cell_A": [[0.0, 5.634, 0.0], [-14.889, 0.0, 0.0], [0.0, 0.0, 53.76]], "symbols": "Bi O O O O Ta Ta O O O O Bi Bi O O O O Ta Ta O O O O Bi Bi O O O O Ta Ta O O O O Bi Bi O O O O Ta Ta O O O O Bi Bi O O O O Ta Ta O O O O Bi Bi O O O O Ta Ta O O O O Bi Bi O O O O Ta Ta O O O O Bi Bi O O O O Ta Ta O O O O Bi Bi O O O O Ta Ta O O O O Bi Bi O O O O Ta Ta O O O O Bi Bi O O O O Ta Ta O O O O Bi Bi O O O O Ta Ta O O O O Bi K K Se K K Se K K Se K K Se K K Se K K Se K K Se K K Se K K Se K K Se K K Se K K Se K K Se K K Se", "substrate_atoms": 144, "positions_from_the_learned_potential_A": [[-6.35, 4.12, 6.53], [-9.62, 5.0, 7.26], [-5.57, 2.3, 7.12], [-7.48, 0.7, 8.37], [-7.35, 3.68, 8.34], [-6.22, 1.94, 8.92], [-8.79, 4.87, 9.0], [-9.95, 0.69, 9.68], [-4.91, 3.45, 9.63], [-7.91, 5.13, 10.79], [-7.05, 2.34, 10.69], [-6.32, 4.23, 11.88], [-8.57, 1.41, 11.88], [-7.01, 0.49, 13.03], [-7.88, 3.31, 13.03], [-5.0, 4.84, 14.18], [-9.89, 2.02, 14.18], [-8.69, 3.58, 14.82], [-6.2, 0.76, 14.82], [-7.41, 4.84, 15.47], [-7.48, 2.02, 15.47], [-5.4, 0.49, 16.62], [-9.49, 3.31, 16.62], [-6.08, 4.23, 17.76], [-8.8, 1.41, 17.76], [-9.49, 5.14, 18.9], [-5.4, 2.33, 18.9], [-7.48, 0.79, 20.05], [-7.41, 3.61, 20.05], [-6.2, 2.05, 20.7], [-8.69, 4.87, 20.7], [-9.89, 0.79, 21.34], [-5.0, 3.61, 21.34], [-7.88, 5.14, 22.5], [-7.01, 2.33, 22.5], [-6.32, 4.23, 23.64], [-8.57, 1.41, 23.64], [-6.94, 0.54, 24.79], [-7.94, 3.36, 24.78], [-5.21, 4.6, 26.14], [-9.76, 1.82, 25.95], [-8.71, 3.51, 26.62], [-6.22, 0.69, 26.65], [-7.7, 4.99, 27.17], [-7.31, 2.16, 27.12], [-5.65, 0.49, 28.55], [-9.32, 3.11, 28.47], [-8.91, 1.25, 29.38], [-1.39, 4.12, 6.53], [-4.66, 5.0, 7.26], [-0.61, 2.3, 7.12], [-2.52, 0.7, 8.37], [-2.39, 3.68, 8.34], [-1.25, 1.94, 8.92], [-3.83, 4.87, 9.0], [-4.99, 0.69, 9.68], [-14.83, 3.45, 9.63], [-2.94, 5.13, 10.79], [-2.09, 2.34, 10.69], [-1.36, 4.23, 11.88], [-3.6, 1.41, 11.88], [-2.04, 0.49, 13.03], [-2.92, 3.31, 13.03], [-0.04, 4.84, 14.18], [-4.93, 2.02, 14.18], [-3.72, 3.58, 14.82], [-1.24, 0.76, 14.82], [-2.45, 4.84, 15.47], [-2.52, 2.02, 15.47], [-0.44, 0.49, 16.62], [-4.52, 3.31, 16.62], [-1.12, 4.23, 17.76], [-3.84, 1.41, 17.76], [-4.52, 5.14, 18.9], [-0.44, 2.33, 18.9], [-2.52, 0.79, 20.05], [-2.45, 3.61, 20.05], [-1.24, 2.05, 20.7], [-3.72, 4.87, 20.7], [-4.93, 0.79, 21.34], [-0.04, 3.61, 21.34], [-2.92, 5.14, 22.5], [-2.04, 2.33, 22.5], [-1.36, 4.23, 23.64], [-3.6, 1.41, 23.64], [-1.97, 0.54, 24.74], [-2.98, 3.35, 24.8], [-0.18, 4.61, 25.97], [-4.71, 1.77, 26.18], [-3.72, 3.55, 26.63], [-1.17, 0.71, 26.55], [-2.62, 5.0, 27.15], [-2.22, 2.16, 27.16], [-0.41, 0.4, 28.34], [-4.17, 3.18, 28.55], [-3.65, 1.14, 28.9], [-11.31, 4.12, 6.53], [-14.59, 5.0, 7.26], [-10.54, 2.3, 7.12], [-12.44, 0.7, 8.37], [-12.31, 3.68, 8.34], [-11.18, 1.94, 8.92], [-13.75, 4.87, 9.0], [-0.02, 0.69, 9.68], [-9.87, 3.45, 9.63], [-12.87, 5.13, 10.79], [-12.02, 2.34, 10.69], [-11.29, 4.23, 11.88], [-13.53, 1.41, 11.88], [-11.97, 0.49, 13.03], [-12.85, 3.31, 13.03], [-9.96, 4.84, 14.18], [-14.85, 2.02, 14.18], [-13.65, 3.58, 14.82], [-11.17, 0.76, 14.82], [-12.37, 4.84, 15.47], [-12.44, 2.02, 15.47], [-10.36, 0.49, 16.62], [-14.45, 3.31, 16.62], [-11.05, 4.23, 17.76], [-13.77, 1.41, 17.76], [-14.45, 5.14, 18.9], [-10.36, 2.33, 18.9], [-12.44, 0.79, 20.05], [-12.37, 3.61, 20.05], [-11.17, 2.05, 20.7], [-13.65, 4.87, 20.7], [-14.85, 0.79, 21.34], [-9.96, 3.61, 21.34], [-12.85, 5.14, 22.5], [-11.97, 2.33, 22.5], [-11.29, 4.23, 23.64], [-13.53, 1.41, 23.64], [-11.98, 0.48, 24.78], [-12.78, 3.31, 24.88], [-10.21, 4.56, 25.96], [-14.64, 1.84, 25.97], [-13.67, 3.55, 26.62], [-11.06, 0.62, 26.51], [-12.65, 5.04, 27.31], [-12.25, 2.02, 27.24], [-10.38, 0.31, 28.3], [-14.18, 3.07, 28.46], [-13.41, 1.11, 28.84], [-1.26, 4.16, 47.22], [-12.11, 4.16, 47.23], [-2.96, 1.34, 47.13], [-12.31, 1.34, 44.56], [-1.04, 1.34, 44.57], [-14.12, 4.16, 44.66], [-1.12, 4.15, 41.94], [-12.23, 4.15, 41.94], [-2.95, 1.33, 41.94], [-12.29, 1.33, 39.26], [-1.06, 1.33, 39.26], [-14.12, 4.15, 39.26], [-1.12, 4.15, 36.58], [-12.23, 4.15, 36.58], [-2.95, 1.33, 36.59], [-12.45, 1.33, 33.93], [-1.01, 1.32, 33.83], [-14.16, 4.14, 33.98], [-1.43, 3.91, 29.54], [-11.47, 4.02, 29.72], [-3.24, 1.43, 31.58], [-8.71, 4.16, 47.22], [-4.67, 4.16, 47.23], [-10.41, 1.34, 47.13], [-4.87, 1.34, 44.56], [-8.49, 1.34, 44.57], [-6.68, 4.16, 44.66], [-8.57, 4.15, 41.94], [-4.79, 4.15, 41.94], [-10.4, 1.33, 41.94], [-4.85, 1.33, 39.26], [-8.51, 1.33, 39.26], [-6.67, 4.15, 39.26], [-8.57, 4.15, 36.58], [-4.79, 4.15, 36.58], [-10.4, 1.33, 36.59], [-5.08, 1.35, 34.21], [-8.55, 1.35, 33.81], [-6.72, 4.16, 33.98], [-6.57, 3.76, 29.19], [-4.57, 4.23, 31.74], [-10.6, 1.4, 31.36]], "relaxed_positions_A": [[-6.35, 4.12, 6.53], [-9.62, 5.0, 7.26], [-5.57, 2.3, 7.12], [-7.48, 0.7, 8.37], [-7.35, 3.68, 8.34], [-6.22, 1.94, 8.92], [-8.79, 4.87, 9.0], [-9.95, 0.69, 9.68], [-4.91, 3.45, 9.63], [-7.91, 5.13, 10.79], [-7.05, 2.34, 10.69], [-6.32, 4.23, 11.88], [-8.57, 1.41, 11.88], [-7.01, 0.49, 13.03], [-7.88, 3.31, 13.03], [-5.0, 4.84, 14.18], [-9.89, 2.02, 14.18], [-8.69, 3.58, 14.82], [-6.2, 0.76, 14.82], [-7.41, 4.84, 15.47], [-7.48, 2.02, 15.47], [-5.4, 0.49, 16.62], [-9.49, 3.31, 16.62], [-6.08, 4.23, 17.76], [-8.8, 1.41, 17.76], [-9.49, 5.14, 18.9], [-5.4, 2.33, 18.9], [-7.48, 0.79, 20.05], [-7.41, 3.61, 20.05], [-6.2, 2.05, 20.7], [-8.69, 4.87, 20.7], [-9.89, 0.79, 21.34], [-5.0, 3.61, 21.34], [-7.88, 5.14, 22.5], [-7.01, 2.33, 22.5], [-6.32, 4.23, 23.64], [-8.57, 1.41, 23.64], [-6.94, 0.53, 24.77], [-7.94, 3.35, 24.77], [-5.2, 4.6, 26.11], [-9.77, 1.83, 25.93], [-8.71, 3.5, 26.63], [-6.22, 0.68, 26.65], [-7.69, 4.98, 27.15], [-7.31, 2.15, 27.1], [-5.65, 0.5, 28.52], [-9.33, 3.11, 28.46], [-8.94, 1.26, 29.41], [-1.39, 4.12, 6.53], [-4.66, 5.0, 7.26], [-0.61, 2.3, 7.12], [-2.52, 0.7, 8.37], [-2.39, 3.68, 8.34], [-1.25, 1.94, 8.92], [-3.83, 4.87, 9.0], [-4.99, 0.69, 9.68], [-14.83, 3.45, 9.63], [-2.94, 5.13, 10.79], [-2.09, 2.34, 10.69], [-1.36, 4.23, 11.88], [-3.6, 1.41, 11.88], [-2.04, 0.49, 13.03], [-2.92, 3.31, 13.03], [-0.04, 4.84, 14.18], [-4.93, 2.02, 14.18], [-3.72, 3.58, 14.82], [-1.24, 0.76, 14.82], [-2.45, 4.84, 15.47], [-2.52, 2.02, 15.47], [-0.44, 0.49, 16.62], [-4.52, 3.31, 16.62], [-1.12, 4.23, 17.76], [-3.84, 1.41, 17.76], [-4.52, 5.14, 18.9], [-0.44, 2.33, 18.9], [-2.52, 0.79, 20.05], [-2.45, 3.61, 20.05], [-1.24, 2.05, 20.7], [-3.72, 4.87, 20.7], [-4.93, 0.79, 21.34], [-0.04, 3.61, 21.34], [-2.92, 5.14, 22.5], [-2.04, 2.33, 22.5], [-1.36, 4.23, 23.64], [-3.6, 1.41, 23.64], [-1.96, 0.53, 24.72], [-2.98, 3.34, 24.78], [-0.16, 4.59, 25.94], [-4.72, 1.77, 26.11], [-3.72, 3.52, 26.62], [-1.16, 0.68, 26.54], [-2.6, 4.97, 27.12], [-2.23, 2.13, 27.12], [-0.42, 0.39, 28.33], [-4.17, 3.15, 28.52], [-3.64, 1.11, 28.91], [-11.31, 4.12, 6.53], [-14.59, 5.0, 7.26], [-10.54, 2.3, 7.12], [-12.44, 0.7, 8.37], [-12.31, 3.68, 8.34], [-11.18, 1.94, 8.92], [-13.75, 4.87, 9.0], [-0.02, 0.69, 9.68], [-9.87, 3.45, 9.63], [-12.87, 5.13, 10.79], [-12.02, 2.34, 10.69], [-11.29, 4.23, 11.88], [-13.53, 1.41, 11.88], [-11.97, 0.49, 13.03], [-12.85, 3.31, 13.03], [-9.96, 4.84, 14.18], [-14.85, 2.02, 14.18], [-13.65, 3.58, 14.82], [-11.17, 0.76, 14.82], [-12.37, 4.84, 15.47], [-12.44, 2.02, 15.47], [-10.36, 0.49, 16.62], [-14.45, 3.31, 16.62], [-11.05, 4.23, 17.76], [-13.77, 1.41, 17.76], [-14.45, 5.14, 18.9], [-10.36, 2.33, 18.9], [-12.44, 0.79, 20.05], [-12.37, 3.61, 20.05], [-11.17, 2.05, 20.7], [-13.65, 4.87, 20.7], [-14.85, 0.79, 21.34], [-9.96, 3.61, 21.34], [-12.85, 5.14, 22.5], [-11.97, 2.33, 22.5], [-11.29, 4.23, 23.64], [-13.53, 1.41, 23.64], [-11.97, 0.47, 24.76], [-12.77, 3.29, 24.87], [-10.21, 4.55, 25.92], [-14.63, 1.82, 25.96], [-13.65, 3.52, 26.62], [-11.05, 0.6, 26.52], [-12.64, 5.02, 27.3], [-12.25, 2.0, 27.25], [-10.34, 0.29, 28.28], [-14.18, 3.06, 28.46], [-13.42, 1.1, 28.86], [-1.4, 4.18, 47.18], [-12.25, 4.19, 47.19], [-3.1, 1.37, 47.09], [-12.45, 1.36, 44.52], [-1.18, 1.36, 44.53], [-14.26, 4.18, 44.62], [-1.26, 4.18, 41.9], [-12.37, 4.18, 41.9], [-3.09, 1.36, 41.9], [-12.43, 1.36, 39.22], [-1.2, 1.36, 39.22], [-14.26, 4.18, 39.22], [-1.26, 4.18, 36.55], [-12.37, 4.18, 36.55], [-3.09, 1.36, 36.55], [-12.54, 1.35, 33.89], [-1.09, 1.35, 33.87], [-14.29, 4.17, 33.86], [-1.45, 3.89, 29.53], [-11.47, 4.04, 29.72], [-3.24, 1.48, 31.56], [-8.84, 4.18, 47.18], [-4.81, 4.19, 47.19], [-10.54, 1.37, 47.09], [-5.0, 1.36, 44.52], [-8.62, 1.36, 44.53], [-6.82, 4.18, 44.62], [-8.7, 4.18, 41.9], [-4.92, 4.18, 41.9], [-10.53, 1.36, 41.9], [-4.98, 1.36, 39.22], [-8.64, 1.36, 39.22], [-6.81, 4.18, 39.22], [-8.7, 4.18, 36.55], [-4.92, 4.18, 36.55], [-10.53, 1.36, 36.55], [-5.22, 1.39, 34.18], [-8.7, 1.37, 33.81], [-6.85, 4.19, 33.87], [-6.55, 3.77, 29.22], [-4.4, 4.27, 31.97], [-10.71, 1.41, 31.31]], "largest_force_eV_per_A": 0.057}, "notes_on_the_results": {"warnings": ["BiTaO₄'s bare levels, and so the dipole, are those of its partly filled plane, and may be far from a real surface's. So may the line-up, where the crystals hardly bond.", "The joined cell has rearranged, moving an atom of K in K₂Se by 2.9 Å, and another search could end elsewhere.", "The crystals have begun to react or mix, and the values include that. These atoms have lost at least half of their shortest bonds to their own crystal, and are bonded to the other: 1 K of K₂Se (from Se to O).", "The comparison with measurements had no search of the whole zone, and took every spin–orbit shift from r²SCAN, so it doesn't test how the edges of BiTaO₄ are found here."]}, "run_times": ["structure search with the learned potential PET-MAD and D3 (186 atoms): 370 s on 16 vCPUs (AMD EPYC).", "r²SCAN+rVV10 potentials and edges of a bulk crystal in our DFT code, 2 runs (3 to 24 atoms): 5 to 6 s each on 16 vCPUs (AMD EPYC).", "HSE06 band edges of a bulk crystal in our DFT code (24 atoms): 16 s on 60 vCPUs (AMD EPYC).", "HSE06 band edges of a bulk crystal in our DFT code (3 atoms): 11 s on 16 vCPUs (AMD EPYC).", "r²SCAN+rVV10 relaxation of a slab in our DFT code, 3 runs (42 to 186 atoms): 55 to 1,283 s each on 16 vCPUs (Intel Xeon).", "r²SCAN+rVV10 single point of a slab in our DFT code, 3 runs (42 to 186 atoms): 20 to 282 s each on 16 vCPUs (AMD EPYC, Intel Xeon).", "HSE06 band edges of BiTaO₄, at listed points and over the zone, in our DFT code (24 atoms): 24 s on 16 vCPUs (AMD EPYC).", "HSE06 band edges of BiTaO₄ over the zone, without and with spin–orbit coupling, each started from r²SCAN, in our DFT code (24 atoms): 418 s on 16 vCPUs (Intel Xeon).", "HSE06 band edges of K₂Se, at listed points and over the zone, in our DFT code (3 atoms): 12 s on 16 vCPUs (Intel Xeon)."]}